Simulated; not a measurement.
{"material": "Fm-3m Ca(110) on R-3c LaAlO₃(10-14)", "family": "metals on semiconductors and insulators", "design": {"substrate": "LaAlO3", "film": "Ca", "fit": 1}, "method": "One abrupt interface between two stoichiometric slabs in vacuum, at 0 K, with the film strained to the substrate. Indices are on the axes of each space group's standard setting. Each crystal was relaxed beforehand in r²SCAN+rVV10 in VASP. The learned potential PET-MAD ranked its faces and endings, and with D3 chose the arrangement, and but for magnetic metals and some other magnets set the film's thinning and inner displacements and each slab's far face, which DFT holds as they are. r²SCAN+rVV10 in our DFT code (PAW, 480 eV, dipole correction) relaxed up to 6 Å on each side of the interface, and the same atoms of each slab alone, for up to three pairs of endings. The values are those of the pair with the highest work of separation less the cost of its two cuts, which is the potential's less what the bare slabs gain in DFT. Band edges are those of the unstrained bulk crystals in HSE06, plus any spin–orbit shift from r²SCAN in VASP, lined up by the atoms' potentials in each slab's middle, and followed to the interface along any field there.", "check_against_measurements": {"summary": "The barriers were compared with published measurements on 249 pairs, whatever face was measured and with a pair's two barriers related by its measured gap, and were 0.45 eV off for electrons and 0.53 for holes (root mean square), with the largest misses on wide gaps. Their differences between two substrates under one metal beat predicting none, though for electrons only narrowly without the gaps of over 5 eV, but those between two metals on one substrate didn't: they were 0.44 eV off against 0.38, though 70% of those measured at 0.2 eV or more had the right sign. The works were compared with those of 62 pairs, mostly from liquid drops on ceramics or glass and then raised by 28% (the median by which the solid metals' calculated surface energies exceed their liquids' measured surface tensions), and were 0.76 J/m² too high on average, most of all on nitrides, SiC and diamond, and their differences were worse than predicting none (1.04 against 0.54 J/m²). The dipole is unchecked. Where two metals' barriers were calculated to differ by 0.65 eV or more, the measured difference was typically a third of that, so a ranking of metals is the calculation's, and may not hold in real contacts. The 25 electron barriers that were calculated at 0.6 eV or less, with 1.5 eV or more for holes, were 0.5 eV too low on average. About a fifth of the library was added after this comparison: most of its magnets, ordered alloys and semimetals, every crystal of over 24 atoms, and those with Pr, Nd or a noble gas. Eleven electron barriers with those metals, seven of them Cr's, were then 0.77 eV off, or 0.43 without Cr on BN, which was 2.2 eV too low. Three more were stopped unfinished.", "properties": {"electron barrier": {"bar": "missed, with an error in a change of substrate of 0.63 eV, against a bar of 0.40 and 1.31 for predicting no change", "least_change_taken_as_resolved": "0.65 eV"}, "hole barrier": {"bar": "missed, with an error in a change of substrate of 0.80 eV, against a bar of 0.40 and 1.71 for predicting no change", "least_change_taken_as_resolved": "0.8 eV"}}, "failed": {"a barrier's change between two metals on one substrate": "an error of 0.44 eV, against a bar of 0.40 and 0.38 for predicting no change", "work of separation": "an error in a change of 1.04 J/m², against a bar of 0.45 and 0.54 for predicting no change"}}, "known_limit": "Against measurements of liquid metals on crystals with a gap, this method's works of separation did worse than predicting no change. They are those of ideal, clean faces, and can be many times the measured ones, above all on diamond, SiC and nitrides.", "warnings": ["Nothing tests how far the two crystals would react in time, or whether this interface could be grown. Other faces, endings or oxygen contents can give very different values."], "caution": "Some of these results are doubtful; see the notes after them.", "substrate": {"formula": "LaAlO3", "space_group": "R-3c", "lattice_lengths_A": [5.35, 5.35, 13.066], "face": "(10-14)", "cells_in_the_ending": 1, "outer_planes_before_relaxing": "O₂, La₂Al₂O₂ at 1.4 Å, O₄ at 2.7 Å (the cut goes through a plane of O₄, and leaves it partly filled, with O₂)", "on_the_relaxed_bare_face": "each element's outermost atom lies at a depth of 0.0 Å for O, 0.9 Å for La and 1.1 Å for Al", "hse06_gap_eV": 5.24, "r2scan_rvv10_gap_without_spin_orbit_coupling_eV": 4.34, "spin_orbit_coupling_included": true, "bare_ionisation_energy_eV": 7.46, "bare_electron_affinity_eV": 2.21}, "film": {"formula": "Ca", "space_group": "Fm-3m", "lattice_lengths_A": [5.555, 5.555, 5.555], "face": "(110)", "cells_in_the_ending": 1, "outer_planes_before_relaxing": "Ca, Ca at 2.0 Å", "note": "The lattice lengths are the unstrained crystal's, and the bare levels the strained film's.", "bare_work_function_eV": 2.94}, "fit": "2 cells of Ca(110) on 1 of LaAlO₃(10-14), with [001] along [1-210], in 40.4 Å² and 82 atoms; the film is strained by −3.7% and −3.8% in the plane and +2.0% along its normal", "values": {"electron_barrier_eV": 0.83, "hole_barrier_eV": 4.41, "work_of_separation_J_per_m2": 1.72, "shortest_distance_across_A": 2.35, "interface_dipole_eV": -0.1}, "standard_errors": {"work_of_separation_J_per_m2": 0.1, "electron_barrier_eV": 0.03, "hole_barrier_eV": 0.03, "interface_dipole_eV": 0.11, "shortest_distance_across_A": 0.02}, "definitions": {"electron_barrier_eV": "The substrate's conduction edge less the Fermi level.", "hole_barrier_eV": "The Fermi level less the substrate's valence edge.", "work_of_separation_J_per_m2": "The energy to part the interface into two relaxed slabs, with the film still strained.", "shortest_distance_across_A": "The shortest distance between an atom of the substrate and one of the film.", "interface_dipole_eV": "How far joining raises the film's levels against the substrate's, from where a common vacuum level puts them.", "standard_errors": "Rough allowances for tied endings, a field in a slab, charge in r²SCAN's bands or a semimetal's gap on the k-mesh. They aren't statistical, and leave out the method's own error."}, "search": ["the learned potential PET-MAD, with D3's dispersion, relaxed 30 placings of 3 pairs of endings, and has a work of separation of 1.77 J/m² for this one", "LaAlO₃ ends, before relaxing and in one cell of its face, in O₂, La₂Al₂O₂ at 1.4 Å, O₄ at 2.7 Å (the cut goes through a plane of O₄, and leaves it partly filled, with O₂)"], "other_endings": ["in the same DFT with LaAlO₃ ending in another arrangement of the same planes, which ranks 0.02 J/m² behind: electron barrier 0.86 eV, hole barrier 4.38 eV, dipole −0.33 eV and work of separation 1.65 J/m², with a bare ionisation energy of 7.66 eV for LaAlO₃ and Ca–O nearest across (its joined cell's furthest atom, of Ca, moved 0.57 Å)", "in the same DFT with LaAlO₃ ending in O₂, La₂Al₂O₂ at 1.3 Å, O₄ at 2.6 Å (the cut goes through a plane of O₄, and leaves it partly filled, with O₂), which ranks 0.03 J/m² behind: electron barrier 0.77 eV, hole barrier 4.47 eV, dipole −0.13 eV and work of separation 1.53 J/m², with a bare ionisation energy of 7.55 eV for LaAlO₃ and Ca–O nearest across (its joined cell's furthest atom, of Ca, moved 0.57 Å)", "another pair of endings ties with the first, in this ranking or in the potential's alone, so its values could have come first"], "bonding": "shortest distance across 2.35 Å (Ca–O, the film's atom first); contacts within 1.17 times their covalent radii and 0.7 Å of both atoms' shortest: Ca–O 19.8 per nm² at 2.35–2.73 Å, Ca–Al 9.9 per nm² at 2.99–3.02 Å", "structure": {"cell_A": [[5.35, 0.0, 0.0], [0.0, 7.558, 0.0], [0.0, 0.0, 43.2]], "symbols": "O O La La Al Al O O O O O O La La Al Al O O O O O O La La Al Al O O O O O O La La Al Al O O O O O O La La Al Al O O O O O O La La Al Al O O O O O O La La Al Al O O O O Ca Ca Ca Ca Ca Ca Ca Ca Ca Ca Ca Ca", "substrate_atoms": 70, "positions_from_the_learned_potential_A": [[4.33, 3.74, 7.09], [4.32, 7.54, 7.13], [5.27, 5.64, 8.06], [5.29, 1.87, 8.09], [2.84, 3.74, 8.18], [2.82, 7.55, 8.2], [2.6, 5.64, 8.06], [2.48, 1.87, 8.0], [1.25, 7.49, 9.28], [3.93, 3.67, 9.61], [1.31, 3.79, 9.36], [3.87, 0.05, 9.67], [2.65, 1.88, 10.84], [2.65, 5.63, 10.79], [0.01, 7.54, 10.8], [5.34, 3.75, 10.8], [0.13, 1.86, 10.82], [5.26, 5.65, 10.78], [4.01, 3.67, 12.15], [1.43, 7.44, 12.04], [4.12, 0.06, 12.26], [1.33, 3.85, 12.14], [5.35, 5.65, 13.47], [5.35, 1.87, 13.47], [2.67, 3.76, 13.47], [2.67, 7.54, 13.47], [2.83, 5.65, 13.47], [2.52, 1.87, 13.47], [1.26, 7.43, 14.73], [4.09, 3.65, 14.73], [1.41, 3.87, 14.88], [3.94, 0.09, 14.88], [2.67, 1.88, 16.14], [2.67, 5.65, 16.14], [5.35, 7.54, 16.14], [5.35, 3.76, 16.14], [0.15, 1.88, 16.14], [5.2, 5.65, 16.14], [3.94, 3.66, 17.4], [1.41, 7.44, 17.4], [4.09, 0.1, 17.55], [1.26, 3.87, 17.55], [5.35, 5.66, 18.81], [5.35, 1.88, 18.81], [2.67, 3.77, 18.81], [2.67, 7.55, 18.81], [2.83, 5.66, 18.81], [2.52, 1.88, 18.81], [1.31, 7.48, 20.14], [4.08, 3.69, 20.09], [1.43, 3.84, 20.27], [3.96, 0.06, 20.22], [2.66, 1.87, 21.43], [2.67, 5.7, 21.45], [5.34, 7.55, 21.5], [5.35, 3.77, 21.48], [0.09, 1.88, 21.51], [5.28, 5.66, 21.5], [3.93, 3.73, 22.71], [1.32, 7.51, 22.87], [4.02, 0.03, 22.88], [1.2, 3.81, 23.01], [5.27, 5.71, 24.12], [5.28, 1.87, 24.13], [2.72, 3.77, 24.04], [2.64, 7.56, 24.2], [2.64, 5.66, 24.15], [2.56, 1.89, 24.15], [3.89, 3.75, 25.46], [3.94, 0.01, 25.59], [0.0, 0.06, 36.11], [2.68, 5.73, 34.13], [0.0, 0.07, 32.17], [2.69, 5.75, 30.19], [0.05, 7.56, 27.54], [2.85, 5.59, 26.49], [0.0, 3.84, 36.11], [2.68, 1.95, 34.13], [0.0, 3.85, 32.17], [2.69, 1.92, 30.2], [0.04, 3.78, 28.22], [2.84, 1.94, 26.49]], "relaxed_positions_A": [[4.33, 3.74, 7.09], [4.32, 7.54, 7.13], [5.27, 5.64, 8.06], [5.29, 1.87, 8.09], [2.84, 3.74, 8.18], [2.82, 7.55, 8.2], [2.6, 5.64, 8.06], [2.48, 1.87, 8.0], [1.25, 7.49, 9.28], [3.93, 3.67, 9.61], [1.31, 3.79, 9.36], [3.87, 0.05, 9.67], [2.65, 1.88, 10.84], [2.65, 5.63, 10.79], [0.01, 7.54, 10.8], [5.34, 3.75, 10.8], [0.13, 1.86, 10.82], [5.26, 5.65, 10.78], [4.01, 3.67, 12.15], [1.43, 7.44, 12.04], [4.12, 0.06, 12.26], [1.33, 3.85, 12.14], [5.35, 5.65, 13.47], [5.35, 1.87, 13.47], [2.67, 3.76, 13.47], [2.67, 7.54, 13.47], [2.83, 5.65, 13.47], [2.52, 1.87, 13.47], [1.26, 7.43, 14.73], [4.09, 3.65, 14.73], [1.41, 3.87, 14.88], [3.94, 0.09, 14.88], [2.67, 1.88, 16.14], [2.67, 5.65, 16.14], [5.35, 7.54, 16.14], [5.35, 3.76, 16.14], [0.15, 1.88, 16.14], [5.2, 5.65, 16.14], [3.94, 3.66, 17.4], [1.41, 7.44, 17.4], [4.09, 0.1, 17.55], [1.26, 3.87, 17.55], [5.35, 5.66, 18.81], [5.35, 1.88, 18.81], [2.67, 3.77, 18.81], [2.67, 7.55, 18.81], [2.83, 5.66, 18.81], [2.52, 1.88, 18.81], [1.28, 7.46, 20.09], [4.11, 3.69, 20.05], [1.44, 3.86, 20.25], [3.94, 0.08, 20.21], [2.66, 1.88, 21.48], [2.67, 5.69, 21.49], [5.34, 7.56, 21.48], [5.34, 3.78, 21.49], [0.11, 1.89, 21.48], [5.25, 5.67, 21.48], [3.9, 3.72, 22.69], [1.37, 7.51, 22.79], [4.05, 0.06, 22.86], [1.22, 3.83, 22.97], [5.35, 5.7, 24.18], [5.34, 1.88, 24.17], [2.72, 3.78, 24.08], [2.7, 7.56, 24.15], [2.71, 5.66, 24.11], [2.59, 1.9, 24.12], [3.98, 3.76, 25.46], [3.98, 0.03, 25.56], [0.02, 0.04, 36.11], [2.69, 5.71, 34.14], [0.02, 0.04, 32.18], [2.68, 5.72, 30.15], [-0.03, 7.57, 27.61], [2.8, 5.66, 26.45], [0.02, 3.82, 36.11], [2.69, 1.93, 34.14], [0.02, 3.82, 32.18], [2.68, 1.92, 30.16], [-0.0, 3.79, 27.83], [2.79, 1.91, 26.46]], "largest_force_eV_per_A": 0.039}, "notes_on_the_results": {"warnings": ["LaAlO₃'s bare levels, and so the dipole, are those of its partly filled plane, and may be far from a real surface's. So may the line-up, where the crystals hardly bond."]}, "run_times": ["structure search with the learned potential PET-MAD and D3 (82 atoms): 442 s on 16 vCPUs (AMD EPYC).", "r²SCAN+rVV10 potentials and edges of a bulk crystal in our DFT code (10 atoms): 9 s on 16 vCPUs (Intel Xeon).", "HSE06 band edges of a bulk crystal in our DFT code (10 atoms): 6 s on 16 vCPUs (AMD EPYC).", "r²SCAN+rVV10 relaxation of a slab in our DFT code, 6 runs (70 to 82 atoms): 39 to 445 s each on 16 vCPUs (AMD EPYC, Intel Xeon).", "r²SCAN+rVV10 single point of a slab in our DFT code, 6 runs (70 to 82 atoms): 55 to 336 s each on 16 vCPUs (Intel Xeon).", "r²SCAN+rVV10 relaxation of a slab in our DFT code (12 atoms): 61 s on 16 vCPUs (Intel Xeon).", "r²SCAN+rVV10 single point of a slab in our DFT code (12 atoms): 25 s on 16 vCPUs (Intel Xeon)."]}